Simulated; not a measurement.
{"property": "nucleation of a metal on a surface: a small cluster, flat against heaped", "metal": "Mg", "atoms": 3, "substrate": "bare GaAs(110)", "series": ["Mg clusters on bare GaAs(110), by the number of atoms", "Clusters of 3 atoms on bare GaAs(110), by the metal", "Clusters of 3 Mg atoms, by the substrate"], "slab": "The slab was cut from the bulk crystal, with 5 atomic layers and a bare, relaxed back. The lowest 2 are held. Its cell has 60 atoms.", "method": "Plane-wave PAW DFT, with a dipole correction, a 2×2 k-mesh shifted off Γ and 0.03 eV of Gaussian smearing, from which the energies are extrapolated to none. r²SCAN+rVV10 (cutoff 450 eV) chose the structures. PBEsol (420 eV) and rev-vdW-DF2 (420 eV) relaxed those again wherever they give a value, with no wider search. All are on r²SCAN+rVV10's lattice. In the DFT code each final energy had a search for lower electronic states with collinear spins, which doesn't try every magnetic order. There is no spin–orbit, zero-point or thermal term, and no vibrations were calculated. The free atom is in each method's lowest state, which needn't be the real atom's.", "search": "The learned potentials PET-MAD-S v1.6.0 and PET-OMat-S v1.0.0 (with D3) and a third one relaxed 370 random, grown and altered starts, and any that split or came within 4.3 Å of its periodic image was dropped. r²SCAN+rVV10 at 450 eV on a 1×1 k-mesh shifted off Γ began to relax 15 of their low structures, and went on with 7, of which 2 had the full settings. A potential also chose some of the relaxations' steps, but every structure here ends on DFT's own forces (at most 0.06 eV/Å, or 0.08 in the other relaxed methods).", "definitions": "A cluster is heaped if an atom sits on top of others, or stands over 1.2 Å above one and clearly further from the slab, so an upright one counts. Any other is called flat, and can be tilted, puckered or even three-dimensional. Either may be a saddle. One under which a bond of the slab has parted counts apart, as reacted. Reactions, alloying and defects weren't searched for. But for their difference, the energies are of the lower of flat and heaped, and a positive binding is a gain.", "known_errors": "This method missed our own marks against measurements. In r²SCAN+rVV10, dimers' binding on metals had a median error of 47% (0.09 eV; always guessing the measured median gives 34%), too strong in 6 of 14, with the right sign in 10 of 11 changes over 0.1 eV. Lone atoms' binding, nearly all on metals, had a median error of 26% (0.53 eV; always guessing the measured median gives 15%), too strong in 21 of 26, with the right sign in 48 of 62 changes over 0.1 eV. Whether the flat cluster of six is the lower gave the observed wetting in 50 of 59 pairs, and wrongly said 'wets' in 9 and 'does not wet' in 0, while guessing that metals alone are wetted gets 50. No nitride, silica or passivated face was among these. A search of twice the effort from another seed, on 25 random pairs of this sort, ended over 0.1 eV lower for 8 of 129 structures and as much higher for 1 (by at most 1.2 eV, or 11% of that one's binding against free atoms). It found 6 forms that the first hadn't, and missed 3. With a denser mesh (and a metal one layer thicker) or a wider sheet, the binding per atom of 12 clusters of four against free atoms moved by at most 0.09 eV (2%). Heaped less flat moved by at most 0.11 eV (10% of its mean size), but for one case whose new search missed the lowest heap, by 2.0 eV.", "doubts": ["Some of these results are doubtful; see the notes after them."], "note": "Its flat form's atoms differ in height by 0.9 Å, so that form isn't a level layer.", "energies_eV": {"heaped less flat, for the whole cluster (positive if flat is lower)": {"r²SCAN+rVV10": 1.73, "PBEsol": 1.59, "rev-vdW-DF2": 1.46}, "binding per atom, against lone adatoms": {"r²SCAN+rVV10": 0.01, "PBEsol": 0.02, "rev-vdW-DF2": 0.0}, "binding of the last atom, against a lone adatom": {"r²SCAN+rVV10": 0.36, "PBEsol": 0.31, "rev-vdW-DF2": 0.33}, "energy per atom over the bulk metal": {"r²SCAN+rVV10": 0.18, "PBEsol": 0.18, "rev-vdW-DF2": 0.08}, "binding per atom, against free atoms": {"r²SCAN+rVV10": 1.64, "PBEsol": 1.54, "rev-vdW-DF2": 1.29}}, "agreement_on_the_sign": {"heaped less flat, for the whole cluster (positive if flat is lower)": "all 3 methods agree", "binding per atom, against lone adatoms": "too close to tell, as a value is within 0.04 eV of zero"}, "structures_in_r²SCAN+rVV10": {"surface_cell_ang": [[11.98, 0.0], [0.0, 11.3]], "flat": {"shape": "planar", "raised_atoms": 0, "distances_between_neighbours_ang": [3.0, 3.02], "each_atom's_nearest_in_the_slab_ang": ["As 2.59, Ga 2.81, As 2.83", "As 2.60, Ga 2.80, As 2.82", "As 2.62, Ga 2.75, Ga 2.76"], "heights_over_the_clean_slab's_highest_atom_but_H_ang": [0.56, 0.56, 1.43], "largest_move_of_a_slab_atom_but_H_ang": 1.38, "bader_charge_e": 4.04, "atoms'_Hirshfeld_moments_muB": [0.0, 0.0, 0.0], "moment_of_the_cell_muB": 0.0, "highest_filled_and_lowest_empty_level_on_the_mesh_from_the_vacuum_eV": [-4.48, -3.12], "binding_within_the_cluster_lifted_off_and_frozen_eV": 0.35, "binding_of_that_frozen_cluster_to_the_slab_eV": 4.56, "distance_to_its_periodic_image_ang": 7.8, "atoms_from_its_middle_ang": ["Mg 2.08 -0.66 -0.29", "Mg -2.08 -0.67 -0.29", "Mg 0.00 1.33 0.58"], "nearest_slab_atoms_ang": ["As 3.99 -2.32 -0.87", "As -3.99 -2.33 -0.89", "As 0.00 3.45 -0.95", "Ga -2.01 1.99 -1.17", "Ga 2.01 2.00 -1.19", "As 0.00 -2.44 -1.02", "As 2.01 0.38 -3.10", "As -2.01 0.38 -3.10", "Ga 2.10 -3.57 -1.58", "Ga -2.10 -3.57 -1.60", "Ga 3.99 -1.12 -3.04", "Ga -3.98 -1.12 -3.05"]}, "heaped": {"shape": "planar", "raised_atoms": 1, "distances_between_neighbours_ang": [2.87, 2.95], "each_atom's_nearest_in_the_slab_ang": ["As 2.80, As 2.81, Ga 2.91", "Ga 2.74, As 2.83, As 2.83", "Ga 3.55"], "heights_over_the_clean_slab's_highest_atom_but_H_ang": [1.97, 1.32, 3.47], "largest_move_of_a_slab_atom_but_H_ang": 0.9, "bader_charge_e": 1.86, "atoms'_Hirshfeld_moments_muB": [0.0, 0.0, 0.0], "moment_of_the_cell_muB": 0.0, "highest_filled_and_lowest_empty_level_on_the_mesh_from_the_vacuum_eV": [-3.98, -3.48], "binding_within_the_cluster_lifted_off_and_frozen_eV": 0.18, "binding_of_that_frozen_cluster_to_the_slab_eV": 3.0, "distance_to_its_periodic_image_ang": 6.9, "atoms_from_its_middle_ang": ["Mg -0.01 2.34 -0.28", "Mg 0.00 -2.12 -0.93", "Mg 0.01 -0.21 1.21"], "nearest_slab_atoms_ang": ["Ga 0.00 0.25 -2.31", "As -1.90 1.97 -2.31", "As 1.90 1.97 -2.30", "As 1.94 -3.63 -2.33", "As -1.94 -3.63 -2.34"]}}, "lone_adatom": {"binding_against_the_free_atom_eV": {"r²SCAN+rVV10": 1.63, "PBEsol": 1.52, "rev-vdW-DF2": 1.29}, "in_r²SCAN+rVV10": {"each_atom's_nearest_in_the_slab_ang": ["Ga 2.59, As 2.75, As 2.75"], "heights_over_the_clean_slab's_highest_atom_but_H_ang": [0.79], "largest_move_of_a_slab_atom_but_H_ang": 0.73, "bader_charge_e": 1.38, "atoms'_Hirshfeld_moments_muB": [0.0], "moment_of_the_cell_muB": 0.0, "highest_filled_and_lowest_empty_level_on_the_mesh_from_the_vacuum_eV": [-4.75, -3.52]}}, "free_atom's_unpaired_electrons": {"r²SCAN+rVV10": 0.0, "PBEsol": 0.0, "rev-vdW-DF2": 0.0, "HSE06+D3(BJ)": 0.0}, "bulk_metal_cohesive_energy_eV": {"r²SCAN+rVV10": 1.82, "PBEsol": 1.72, "rev-vdW-DF2": 1.37}, "clean_slab_in_r²SCAN+rVV10": {"band_edges_from_the_vacuum_on_a_2x2_mesh_through_Gamma_eV": [-5.17, -4.16]}, "other_runs": "Those of the lone adatom, the clean slab and the other references are in this pair's record of two atoms, and each smaller cluster's in its own.", "notes_on_the_results": {"doubts": ["Under the flat cluster, a slab atom over 4.5 Å away moved by 1.4 Å, so its energy may include a change of the surface itself."]}, "run_times": ["relaxations with a learned potential, and not DFT, 3 runs (63 atoms): 1 to 10 s each on one shared H100.", "search for a cluster's structures on the learned potential PET-MAD-S v1.6.0 (63 atoms): 389 s on 8 vCPUs (AMD EPYC).", "search for a cluster's structures on the learned potential PET-OMat-S v1.0.0 (63 atoms): 376 s on 8 vCPUs (AMD EPYC).", "r²SCAN+rVV10 points of a first look at a cluster, in the DFT code, 7 runs (63 atoms): 11 to 18 s each on one H100.", "r²SCAN+rVV10 points of a first look at a cluster (first steps chosen on PET-MAD-S v1.6.0, corrected to them), in the DFT code, 2 runs (63 atoms): 20 to 28 s each on one H100.", "r²SCAN+rVV10 points of a first look at a cluster (first steps chosen on PET-OMat-S v1.0.0, corrected to them), in the DFT code, 6 runs (63 atoms): 19 to 27 s each on one H100.", "r²SCAN+rVV10 points that relax a cluster (first steps chosen on PET-OMat-S v1.0.0, corrected to them), in the DFT code, 4 runs (63 atoms): 22 to 47 s each on one H100.", "r²SCAN+rVV10 points that relax a cluster, in the DFT code, 2 runs (63 atoms): 9 to 11 s each on one H100.", "r²SCAN+rVV10 points that relax a cluster (first steps chosen on PET-MAD-S v1.6.0, corrected to them), in the DFT code (63 atoms): 21 s on one H100.", "r²SCAN+rVV10 points that relax a cluster, with the search for lower states (first steps chosen on PET-OMat-S v1.0.0, corrected to them), in the DFT code (63 atoms): 22 s on one H100.", "r²SCAN+rVV10 points that relax a cluster, with the search for lower states, in the DFT code (63 atoms): 19 s on one H100.", "PBEsol points that relax a cluster, with the search for lower states (first steps chosen on PET-OMat-S v1.0.0, corrected to them), in the DFT code (63 atoms): 18 s on one H100.", "rev-vdW-DF2 points that relax a cluster, with the search for lower states (first steps chosen on PET-OMat-S v1.0.0, corrected to them), in the DFT code (63 atoms): 23 s on one H100.", "r²SCAN+rVV10 single points of a cluster lifted off its slab, with the search for lower states, in the DFT code, 2 runs (3 atoms): 13 to 14 s each on one H100.", "PBEsol points that relax a cluster, with the search for lower states, in the DFT code (63 atoms): 18 s on one H100.", "rev-vdW-DF2 points that relax a cluster, with the search for lower states, in the DFT code (63 atoms): 33 s on one H100."]}